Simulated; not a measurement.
{"subject": "Diffusion of N as an interstitial along the coincidence interface of tetragonal WSi2(110) with Si-terminated 3C-SiC(111)", "series": ["Interstitials diffusing along the coincidence interface of tetragonal WSi2(110) with Si-terminated 3C-SiC(111), in which the moving element changes", "Diffusion of N as an interstitial along interfaces of WSi2 (C11b), in which the liner or cap changes"], "method": "Plane-wave PAW r²SCAN, at a cutoff of 510 eV, with no spin–orbit coupling, zero-point energy, tunnelling or entropy. The periodic cell has 144 sites and one defect, 9.0 Å from its images. Its size is fixed, as are the atoms at its second interface, 13.6 Å away through the WSi2 and 10.5 Å on the other side. The perfect crystal's cell has 81 sites, and meshes that are about as dense. The perfect crystal's lowest form was also relaxed in r²SCAN in a cell of 432 sites. That changes its lowest energy by -0.07 eV in r²SCAN, -0.06 eV in PBEsol and -0.06 eV in RPBE, and the segregation energies count from there. The perfect crystal's barriers are still the smaller cell's. A learned potential proposed the defect's forms and the hops between them, some of several atoms at once, from 4.5 Å into the WSi2, where heights are negative, to 1.0 Å beyond the interface. The guest wasn't tried on the sites of the SiC or inside that, where it may lie lower. An optimiser of ours then relaxed on r²SCAN's forces the forms that might be lowest, and the forms and saddles of the lowest routes, aiming at 0.03 eV/Å, on 6 k-points and with a Gaussian smearing of 0.25 eV. Those runs had no spin. For some lesser hop it found only a path that stays under the route's top, and no saddle. Hops in which atoms pass from site to site in a ring round the cell, or that take an antisite about half its width from the rest of the defect, were left out. Each relaxed hop was traced from end to end, in steps that move no atom by more than about 1 Å, so a short one may have no points but its ends and its top. No frequencies were calculated. Each energy is a single point on 35 k-points, with a search for lower electronic states, extrapolated from a smearing of 0.15 eV. There the program solves a few k-points and interpolates to the rest, and the search's trials take a coarser mesh. The other methods are such single points on r²SCAN's deciding structures, on 35 k-points, scaled to their own volume of WSi2: PBEsol (480 eV, lengths × 0.9988) and RPBE (480 eV, lengths × 1.011). Lengths, charges and moments are r²SCAN's. A route is a chain of hops that carries N on without end, at least partly along the named direction, and its migration barrier is its highest point over that defect's lowest form. Each migration barrier counts from the lowest state in its own cell, so where the interface binds the mover it can have a higher one than the crystal and still carry more.", "known_errors": "In random cases without a gap, a second search, twice as hard and on another potential, changed the easiest direction's value by 0.03 eV on average (2% of the mean value), and by over 0.1 eV in 4 of 32, and the other direction's by 0.02 eV on average (1% of the mean value), and by over 0.1 eV in 3 of 32. In tests, mostly of metals' grain boundaries, a new search in a cell of about twice the area changed the easiest direction's value by 0.15 eV on average (8% of the mean value), and by over 0.1 eV in 7 of 12, and the other direction's by 0.13 eV on average (6% of the mean value), and by over 0.1 eV in 3 of 11. One ordered boundary or interface at 0 K isn't a real one, which is more disordered and has many routes. In MoSi2 and WSi2 a defect's energy can converge slowly with the cell's size. So a weak binding's sign may differ at a lower coverage. ", "lab_check": "This sort missed its lab check, of activation energies along wires' interfaces. Differences between liners or caps were off by 0.39 eV, or 128% of their measured size. Real liners and caps are often amorphous, and ours are crystals.", "clean_interface": {"method": "r²SCAN", "surface_cells_of_wire_and_partner": [4, 9], "angle_between_their_shortest_lattice_vectors_deg": 0.2, "wire_strain_percent": 0, "partner_principal_strains_percent": [-1.7, -2.5], "wire_thickness_A": 13.6, "partner_thickness_A": 10.5, "wire_atoms_in_a_full_layer": 12, "wire_atoms_added_at_the_interface": 0, "wires_outer_layers": [{"atoms": 12, "spacing_from_the_partners_first_layer_A": 2.44}], "pairs_across_the_interface": {"Si-C": {"shortest_A": 3.12}, "Si-Si": {"shortest_A": 2.34, "within_2.66_A": {"pairs_per_nm2": 2.8, "mean_A": 2.35}}, "W-C": {"shortest_A": 3.35}, "W-Si": {"shortest_A": 2.52, "within_3.28_A": {"pairs_per_nm2": 9.9, "mean_A": 2.79}}}, "work_of_separation_J_m2": 3.45, "work_of_parting_one_layer_within_the_wire_J_m2": 3.96, "found_by": "learned potentials' searches over translations and the number of the wire's formula units, with the lowest forms relaxed in r²SCAN. The orientation and termination were chosen, and the interface was kept sharp."}, "in_the_perfect_crystal": [{"defect": "N as an interstitial", "searched": {"PET-MAD": {"starts": 34, "forms": 4, "paths": 74}, "r²SCAN": {"forms": 3, "paths": 3}}, "forms": [{"form": "A", "N": {"neighbours_A": {"Si": [1.76, 1.76], "W": [2.04, 2.04]}, "next_atom_beyond_those_A": 2.51, "Voronoi_volume_A3": 8.5, "Bader_charge_e": -2.2}, "over_the_lowest_form_eV": {"r²SCAN": 0.0}}, {"form": "B", "N": {"neighbours_A": {"Si": [1.72, 1.72], "W": [1.98]}, "next_atom_beyond_those_A": 2.37, "Voronoi_volume_A3": 9.6, "Bader_charge_e": -2.15}, "over_the_lowest_form_eV": {"r²SCAN": 0.58}}, {"form": "C", "N": {"neighbours_A": {"Si": [1.73, 1.73], "W": [2.02, 2.03]}, "next_atom_beyond_those_A": 2.78, "Voronoi_volume_A3": 9.3, "Bader_charge_e": -2.15}, "over_the_lowest_form_eV": {"r²SCAN": 0.6}}], "main_hops": [{"hop": 1, "between_forms": ["B", "C"], "atoms_that_move_A": [["N", 0.56]], "N_at_the_top": {"neighbours_A": {"Si": [1.72, 1.72], "W": [1.98, 2.17]}, "next_atom_beyond_those_A": 2.71, "Voronoi_volume_A3": 9.6, "Bader_charge_e": -2.14}, "top_over_its_two_ends_eV": {"r²SCAN": [0.06, 0.04]}, "top_over_the_lowest_form_eV": {"r²SCAN": 0.64}}, {"hop": 2, "between_forms": ["B", "B"], "atoms_that_move_A": [["N", 0.85]], "N_at_the_top": {"neighbours_A": {"Si": [1.72, 1.72], "W": [1.98, 2.18]}, "next_atom_beyond_those_A": 2.69, "Voronoi_volume_A3": 9.6, "Bader_charge_e": -2.14}, "top_over_its_two_ends_eV": {"r²SCAN": [0.06, 0.06]}, "top_over_the_lowest_form_eV": {"r²SCAN": 0.64}}, {"hop": 3, "between_forms": ["C", "A"], "atoms_that_move_A": [["N", 1.19]], "N_at_the_top": {"neighbours_A": {"Si": [1.74, 1.96], "W": [1.97, 1.97]}, "next_atom_beyond_those_A": 2.37, "Voronoi_volume_A3": 8.9, "Bader_charge_e": -2.04}, "top_over_its_two_ends_eV": {"r²SCAN": [0.28, 0.89]}, "top_over_the_lowest_form_eV": {"r²SCAN": 0.89}}], "lowest_route_in_any_direction": {"hops_in_a_repeat": 5, "repeat_A": 3.21, "highest_hop": 3, "migration_barrier_eV": {"r²SCAN": 0.89, "PBEsol": 0.86, "RPBE": 0.81}}}], "at_the_interface": [{"defect": "N as an interstitial", "searched": {"PET-MAD": {"starts": 186, "forms": 69, "paths": 101}, "r²SCAN": {"forms": 6, "paths": 4, "further_tops_looked_at": 13}}, "forms": [{"form": "A", "N": {"height_A": -0.26, "neighbours_A": {"Si": [1.72, 1.84, 1.86], "W": [2.04]}, "next_atom_beyond_those_A": 2.81, "Voronoi_volume_A3": 10.1, "Bader_charge_e": -2.28}, "over_the_lowest_form_eV": {"r²SCAN": 0.0}}, {"form": "B", "N": {"height_A": -0.35, "neighbours_A": {"Si": [1.76, 1.82, 1.86], "W": [2.05]}, "next_atom_beyond_those_A": 2.84, "Voronoi_volume_A3": 10.0, "Bader_charge_e": -2.27}, "over_the_lowest_form_eV": {"r²SCAN": 0.18}}, {"form": "C", "N": {"height_A": -0.2, "neighbours_A": {"Si": [1.71, 1.78]}, "next_atom_beyond_those_A": 2.13, "Voronoi_volume_A3": 10.4, "Bader_charge_e": -2.15}, "over_the_lowest_form_eV": {"r²SCAN": 0.3}}, {"form": "D", "N": {"height_A": -0.33, "neighbours_A": {"Si": [1.74, 1.86, 1.98]}, "next_atom_beyond_those_A": 2.4, "Voronoi_volume_A3": 10.2, "Bader_charge_e": -2.2}, "over_the_lowest_form_eV": {"r²SCAN": 0.31}}], "main_hops": [{"hop": 1, "between_forms": ["A", "D"], "atoms_that_move_A": [["N", 2.24]], "N_at_the_top": {"height_A": -0.31, "neighbours_A": {"Si": [1.77, 1.88, 1.98], "W": [2.14]}, "next_atom_beyond_those_A": 2.52, "Voronoi_volume_A3": 9.6, "Bader_charge_e": -2.18}, "top_over_its_two_ends_eV": {"r²SCAN": [1.51, 1.19]}, "top_over_the_lowest_form_eV": {"r²SCAN": 1.51}}, {"hop": 2, "between_forms": ["B", "C"], "atoms_that_move_A": [["N", 2.26]], "N_at_the_top": {"height_A": -0.05, "neighbours_A": {"Si": [1.81, 1.89, 2.08, 2.17], "W": [2.15]}, "next_atom_beyond_those_A": 2.46, "Voronoi_volume_A3": 9.5, "Bader_charge_e": -2.21}, "top_over_its_two_ends_eV": {"r²SCAN": [1.4, 1.27]}, "top_over_the_lowest_form_eV": {"r²SCAN": 1.57}}, {"hop": 3, "between_forms": ["A", "B"], "atoms_that_move_A": [["N", 3.11]], "N_at_the_top": {"height_A": -0.1, "neighbours_A": {"Si": [1.74, 1.83]}, "next_atom_beyond_those_A": 2.18, "Voronoi_volume_A3": 9.4, "Bader_charge_e": -2.11, "moment_muB": 0.09}, "top_over_its_two_ends_eV": {"r²SCAN": [1.97, 1.79]}, "top_over_the_lowest_form_eV": {"r²SCAN": 1.97}}], "lowest_route_along_[-111]": {"hops_in_a_repeat": 4, "repeat_A": {"[-111]": 9.03, "the normal to [-111]": 0.0}, "highest_hop": 3, "migration_barrier_eV": {"r²SCAN": 1.97, "PBEsol": 1.68, "RPBE": 1.77}}, "lowest_route_along_the_normal_to_[-111]": {"hops_in_a_repeat": 4, "repeat_A": {"[-111]": 4.46, "the normal to [-111]": 7.85}, "highest_hop": 3, "migration_barrier_eV": {"r²SCAN": 1.97, "PBEsol": 1.68, "RPBE": 1.77}}}], "result": {"in the perfect crystal": {"migration_barrier_eV": {"r²SCAN": 0.89, "PBEsol": 0.86, "RPBE": 0.81}}, "along [-111]": {"migration_barrier_eV": {"r²SCAN": 1.97, "PBEsol": 1.68, "RPBE": 1.77}}, "along the normal to [-111]": {"migration_barrier_eV": {"r²SCAN": 1.97, "PBEsol": 1.68, "RPBE": 1.77}}, "segregation_energy_eV_negative_if_bound": {"r²SCAN": -4.16, "PBEsol": -3.55, "RPBE": -3.57}, "easiest_top_over_the_lowest_state_in_the_perfect_crystal_eV": {"r²SCAN": -2.19, "PBEsol": -1.88, "RPBE": -1.8}, "easiest_direction_less_the_perfect_crystal_eV": {"r²SCAN": 1.08, "PBEsol": 0.82, "RPBE": 0.96}, "agreement": "The methods agree on the sign. In r²SCAN, PBEsol and RPBE the migration barrier is higher along the interface. They span 0.26 eV, or 24% of the largest.", "with_the_segregation_energy_counted": {"about": "That difference plus the segregation energy is the change in the activation energy of the flux that this defect carries, while it's dilute and in equilibrium with the perfect crystal. A strongly bound one soon fills its sites, and then gains less. Another defect may carry more.", "easiest_direction_less_the_perfect_crystal_eV": {"r²SCAN": -3.08, "PBEsol": -2.73, "RPBE": -2.61}, "agreement": "The methods agree on the sign. In r²SCAN, PBEsol and RPBE that flux has a lower activation energy along the interface. They span 0.47 eV, or 15% of the largest."}, "log10_rates": {"about": "The common logarithm of (kT/h) exp(−E/kT), per second, with that migration barrier as E. The prefactor is assumed, and entropies and correlation are left out, so it may be off by a few powers of ten. It's for a defect that is already there.", "at_100_C": {"easiest direction": {"r²SCAN": -13.7, "PBEsol": -9.8, "RPBE": -11.0, "spread": 3.9}, "perfect crystal": {"r²SCAN": 0.9, "PBEsol": 1.3, "RPBE": 2.0, "spread": 1.1}}, "at_400_C": {"easiest direction": {"r²SCAN": -1.6, "PBEsol": 0.6, "RPBE": -0.1, "spread": 2.2}, "perfect crystal": {"r²SCAN": 6.5, "PBEsol": 6.7, "RPBE": 7.1, "spread": 0.6}}}}, "structures": {"of": "N as an interstitial, at the interface, relaxed in r²SCAN", "cell_A": [[9.0288, 0.0, 0.0], [4.4595, 7.8506, 0.0], [-0.4558, -0.2653, 24.1476]], "interface_at_z_A": 12.07, "symbols": "W Si Si W Si Si W Si Si W Si Si Si Si Si Si Si Si Si Si Si C C C C C C C C C W Si Si W Si Si W Si Si W Si Si W Si Si W Si Si W Si Si W Si Si W Si Si W Si Si W Si Si W Si Si W Si Si W Si Si W Si Si W Si Si W Si Si W Si Si W Si Si W Si Si Si Si Si Si Si Si Si Si Si C C C C C C C C C Si Si Si Si Si Si Si Si Si C C C C C C C C C Si Si Si Si Si Si Si Si Si C C C C C C C C C N", "lowest_form_A": [[4.33, 6.92, 23.63], [2.11, 0.34, 23.69], [8.91, 1.68, 23.25], [8.86, 6.91, 23.81], [6.67, 0.38, 23.74], [4.36, 1.64, 23.59], [2.11, 2.98, 23.67], [4.37, 4.3, 23.32], [11.08, 5.6, 23.59], [6.63, 2.96, 23.63], [8.84, 4.28, 23.69], [6.62, 5.6, 23.7], [4.47, 2.59, 20.88], [2.95, -0.04, 21.0], [5.92, 5.2, 20.88], [1.47, 2.6, 20.88], [-0.06, -0.04, 20.83], [2.94, 5.22, 20.88], [7.45, 2.58, 20.83], [5.97, -0.03, 20.99], [8.93, 5.2, 21.0], [2.96, 1.75, 21.63], [5.84, 6.93, 21.57], [4.42, 4.32, 21.44], [8.98, 1.72, 21.37], [11.99, 6.95, 21.57], [10.49, 4.32, 21.63], [5.99, 1.76, 21.57], [8.92, 6.94, 21.58], [7.39, 4.27, 21.57], [5.93, 5.21, 1.77], [8.18, 6.52, 1.8], [5.89, 7.84, 1.74], [10.45, 5.22, 1.79], [3.68, 6.51, 1.72], [10.44, 7.84, 1.8], [3.71, 1.29, 1.79], [5.95, 2.62, 1.72], [3.67, 3.9, 1.68], [8.22, 1.29, 1.8], [1.45, 2.6, 1.68], [8.19, 3.88, 1.74], [7.07, 3.26, 4.02], [9.33, 4.57, 4.01], [7.04, 5.86, 4.0], [2.56, 3.26, 4.02], [4.81, 4.57, 4.0], [11.56, 5.87, 4.01], [9.3, 7.18, 4.04], [7.11, 0.65, 4.01], [4.82, 1.95, 4.01], [4.79, 7.18, 4.02], [2.58, 0.64, 4.01], [9.34, 1.95, 4.02], [8.22, 1.3, 6.27], [1.43, 2.61, 6.29], [8.19, 3.91, 6.27], [3.69, 1.3, 6.27], [5.95, 2.61, 6.28], [3.66, 3.91, 6.28], [10.44, 5.22, 6.27], [3.66, 6.54, 6.27], [5.96, -0.0, 6.29], [5.92, 5.22, 6.26], [8.18, 6.54, 6.28], [1.44, -0.01, 6.27], [4.78, 7.2, 8.5], [2.56, 0.67, 8.56], [9.33, 1.96, 8.59], [9.3, 7.21, 8.53], [7.09, 0.66, 8.59], [4.8, 1.96, 8.58], [2.53, 3.27, 8.54], [4.78, 4.57, 8.5], [11.54, 5.9, 8.56], [7.06, 3.27, 8.48], [9.32, 4.59, 8.57], [7.06, 5.9, 8.5], [5.95, 5.19, 10.6], [8.18, 6.51, 10.79], [1.51, -0.12, 10.81], [10.46, 5.28, 10.81], [3.74, 6.46, 10.8], [5.9, 0.05, 10.98], [3.66, 1.29, 10.82], [5.91, 2.68, 10.81], [3.66, 3.9, 10.8], [8.1, 1.47, 10.74], [1.41, 2.7, 11.05], [8.17, 3.98, 10.78], [9.06, 5.22, 13.28], [7.51, 2.52, 13.26], [6.0, -0.01, 13.37], [5.96, 5.19, 13.16], [4.4, 2.52, 13.27], [3.02, 0.04, 13.31], [2.84, 5.2, 13.27], [1.43, 2.58, 13.46], [-0.01, -0.05, 13.54], [7.5, 4.32, 13.85], [5.96, 1.74, 13.96], [8.96, 6.96, 13.98], [4.42, 4.32, 13.83], [2.94, 1.72, 14.08], [6.0, 6.92, 13.97], [10.46, 4.31, 14.08], [8.98, 1.69, 14.08], [11.94, 6.93, 14.0], [8.95, 6.95, 15.87], [7.48, 4.33, 15.79], [5.96, 1.72, 15.84], [5.97, 6.93, 15.86], [4.43, 4.33, 15.77], [2.96, 1.71, 15.93], [11.94, 6.93, 15.88], [10.47, 4.33, 15.92], [8.98, 1.71, 15.93], [7.46, 6.06, 16.51], [5.95, 3.47, 16.43], [4.47, 0.83, 16.53], [4.44, 6.06, 16.45], [2.96, 3.47, 16.51], [1.46, 0.82, 16.53], [10.44, 6.08, 16.54], [8.96, 3.46, 16.52], [7.45, 0.83, 16.5], [4.47, 0.82, 18.42], [7.45, 6.07, 18.41], [5.95, 3.46, 18.33], [1.46, 0.83, 18.4], [4.43, 6.07, 18.34], [2.96, 3.46, 18.38], [7.46, 0.83, 18.38], [10.43, 6.08, 18.43], [8.96, 3.46, 18.39], [2.95, -0.04, 19.08], [5.94, 5.2, 18.99], [4.46, 2.58, 19.0], [-0.06, -0.04, 18.97], [2.92, 5.21, 19.01], [1.46, 2.59, 19.01], [5.98, -0.03, 19.08], [8.94, 5.18, 19.09], [7.44, 2.58, 18.96], [4.44, 7.85, 11.82]], "top_of_the_easiest_route_A": [[4.33, 6.92, 23.63], [2.11, 0.34, 23.69], [8.91, 1.68, 23.25], [8.86, 6.91, 23.81], [6.67, 0.38, 23.74], [4.36, 1.64, 23.59], [2.11, 2.98, 23.67], [4.37, 4.3, 23.32], [11.08, 5.6, 23.59], [6.63, 2.96, 23.63], [8.84, 4.28, 23.69], [6.62, 5.6, 23.7], [4.47, 2.59, 20.88], [2.95, -0.04, 21.0], [5.92, 5.2, 20.88], [1.47, 2.6, 20.88], [-0.06, -0.04, 20.83], [2.94, 5.22, 20.88], [7.45, 2.58, 20.83], [5.97, -0.03, 20.99], [8.93, 5.2, 21.0], [2.96, 1.75, 21.63], [5.84, 6.93, 21.57], [4.42, 4.32, 21.44], [8.98, 1.72, 21.37], [11.99, 6.95, 21.57], [10.49, 4.32, 21.63], [5.99, 1.76, 21.57], [8.92, 6.94, 21.58], [7.39, 4.27, 21.57], [5.88, 5.23, 1.78], [8.14, 6.54, 1.8], [5.85, 7.86, 1.74], [10.4, 5.23, 1.8], [3.64, 6.53, 1.72], [10.39, 7.85, 1.81], [3.66, 1.3, 1.8], [5.91, 2.63, 1.72], [3.63, 3.91, 1.69], [8.18, 1.31, 1.81], [1.41, 2.62, 1.68], [8.15, 3.9, 1.74], [6.99, 3.29, 4.03], [9.24, 4.6, 4.01], [6.96, 5.9, 4.02], [2.47, 3.29, 4.03], [4.73, 4.6, 4.01], [11.48, 5.9, 4.02], [9.22, 7.21, 4.06], [7.02, 0.68, 4.02], [4.73, 1.98, 4.02], [4.71, 7.21, 4.03], [2.5, 0.68, 4.02], [9.25, 1.98, 4.03], [8.09, 1.34, 6.29], [1.31, 2.66, 6.28], [8.06, 3.96, 6.29], [3.58, 1.35, 6.29], [5.82, 2.66, 6.29], [3.55, 3.95, 6.28], [10.32, 5.27, 6.28], [3.54, 6.59, 6.28], [5.83, 0.04, 6.31], [5.8, 5.28, 6.28], [8.06, 6.59, 6.31], [1.33, 0.04, 6.29], [4.63, 7.25, 8.54], [2.43, 0.71, 8.58], [9.17, 2.02, 8.58], [9.14, 7.26, 8.56], [6.92, 0.74, 8.6], [4.64, 2.01, 8.63], [2.37, 3.31, 8.52], [4.63, 4.64, 8.54], [11.39, 5.92, 8.52], [6.89, 3.34, 8.52], [9.15, 4.63, 8.55], [6.9, 5.95, 8.56], [5.77, 5.29, 10.71], [7.98, 6.6, 10.88], [1.27, 0.09, 10.78], [10.2, 5.29, 10.72], [3.27, 6.76, 10.68], [5.78, 0.08, 11.1], [3.51, 1.41, 10.91], [5.78, 2.73, 10.9], [3.45, 3.98, 10.71], [8.03, 1.43, 10.75], [1.22, 2.73, 10.94], [7.98, 4.01, 10.77], [9.18, 5.22, 13.24], [7.62, 2.49, 13.24], [6.06, -0.03, 13.42], [6.12, 5.16, 13.24], [4.57, 2.53, 13.34], [3.13, -0.02, 13.33], [3.18, 5.27, 13.35], [1.62, 2.57, 13.39], [0.05, -0.11, 13.24], [7.65, 4.28, 13.86], [6.09, 1.71, 14.0], [9.04, 6.92, 14.02], [4.61, 4.28, 13.96], [3.09, 1.69, 14.06], [6.07, 6.92, 13.91], [10.67, 4.33, 13.94], [9.14, 1.67, 13.95], [12.04, 6.97, 14.04], [9.02, 6.93, 15.88], [7.57, 4.31, 15.79], [6.06, 1.71, 15.87], [6.03, 6.94, 15.82], [4.55, 4.31, 15.83], [3.06, 1.7, 15.92], [12.03, 6.95, 15.89], [10.58, 4.33, 15.86], [9.09, 1.7, 15.85], [7.52, 6.05, 16.49], [6.06, 3.46, 16.47], [4.56, 0.82, 16.54], [4.51, 6.06, 16.46], [3.05, 3.45, 16.5], [1.55, 0.82, 16.51], [10.52, 6.07, 16.52], [9.07, 3.45, 16.47], [7.56, 0.84, 16.5], [4.52, 0.82, 18.42], [7.49, 6.07, 18.4], [6.01, 3.46, 18.35], [1.51, 0.83, 18.38], [4.48, 6.07, 18.35], [3.0, 3.46, 18.37], [7.52, 0.84, 18.37], [10.48, 6.07, 18.41], [9.02, 3.46, 18.36], [2.99, -0.04, 19.07], [5.98, 5.2, 19.0], [4.5, 2.57, 19.0], [-0.01, -0.04, 18.97], [2.96, 5.2, 19.0], [1.5, 2.59, 19.0], [6.03, -0.03, 19.07], [8.98, 5.18, 19.07], [7.5, 2.58, 18.96], [4.14, 6.0, 11.98]]}, "run_times": ["search for forms and paths on the learned potential PET-MAD (145 atoms): 1,629 s on 16 vCPUs (AMD EPYC).", "r²SCAN relaxations of forms, paths and saddles in the DFT code, 9 runs (145 atoms): 12 to 133 s each on one H100.", "force constants on the learned potential PET-MAD, from which DFT's optimiser starts, 6 runs (145 atoms): 42 to 100 s each on 8 vCPUs (AMD EPYC, Intel Xeon).", "search for forms and paths on the learned potential PET-MAD, 12 runs (82 to 145 atoms): 3 to 746 s each on 8 vCPUs (AMD EPYC, Intel Xeon).", "r²SCAN single point, with a search for lower electronic states, in the DFT code, 10 runs (144 to 433 atoms): 31 to 108 s each on one H100.", "PBEsol stresses of the perfect crystal, for its lattice, in the DFT code (3 atoms): 22 s on 16 vCPUs (AMD EPYC).", "PBEsol single point, with a search for lower electronic states, in the DFT code, 5 runs (144 to 433 atoms): 18 to 39 s each on one H100.", "RPBE stresses of the perfect crystal, for its lattice, in the DFT code (3 atoms): 25 s on 16 vCPUs (AMD EPYC).", "RPBE single point, with a search for lower electronic states, in the DFT code, 5 runs (144 to 433 atoms): 19 to 43 s each on one H100.", "r²SCAN relaxations of forms, paths and saddles in the DFT code, 5 runs (82 atoms): 167 to 611 s each on 8 vCPUs (AMD EPYC, Intel Xeon).", "r²SCAN single point, with a search for lower electronic states, in the DFT code, 8 runs (81 to 82 atoms): 313 to 1,360 s each on 8 vCPUs (AMD EPYC, Intel Xeon).", "PBEsol single point, with a search for lower electronic states, in the DFT code, 4 runs (81 to 82 atoms): 125 to 681 s each on 8 vCPUs (AMD EPYC, Intel Xeon).", "RPBE single point, with a search for lower electronic states, in the DFT code, 4 runs (81 to 82 atoms): 126 to 342 s each on 8 vCPUs (AMD EPYC, Intel Xeon).", "r²SCAN relaxation (82 atoms): 91 s on 8 vCPUs (AMD EPYC).", "r²SCAN relaxation (433 atoms): 19 s on one H100."]}